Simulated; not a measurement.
{"material": "Cmc2₁ Y₃GaO₆(110) on C2/c Ta₂O₅(100)", "family": "junctions of semiconductors and insulators", "design": {"substrate": "Ta2O5", "film": "Y3GaO6", "fit": 1}, "method": "One abrupt interface between two stoichiometric slabs in vacuum, at 0 K, with the film strained to the substrate. Indices are on the axes of each space group's standard setting. Each crystal was relaxed beforehand in r²SCAN+rVV10 in VASP. The learned potential PET-MAD ranked its faces and endings, and with D3 chose the arrangement, and but for magnetic metals and some other magnets set the film's thinning and inner displacements and each slab's far face, which DFT holds as they are. r²SCAN+rVV10 in our DFT code (PAW, 480 eV, dipole correction) relaxed up to 6 Å on each side of the interface, and the same atoms of each slab alone, for up to three pairs of endings. The values are those of the pair with the highest work of separation less the cost of its two cuts, which is the potential's less what the bare slabs gain in DFT. Band edges are those of the unstrained bulk crystals in HSE06, plus any spin–orbit shift from r²SCAN in VASP, lined up by the atoms' potentials in each slab's middle, and followed to the interface along any field there.", "check_against_measurements": {"summary": "The valence offsets were compared with published measurements on 103 pairs, whatever face was measured, and the conduction offsets on 40, many of them derived from measured gaps. They were 0.91 and 0.93 eV off (root mean square). Half of the valence offsets were within 0.38 eV, but 19 missed by over 1 eV, and the worst by 3.9 eV. Sorted afterwards, those with a face that is said to be made neutral by a partly filled plane, or with a warning of a field, did no better than predicting no change, and those with a gap of over 6 eV were about 1.2 eV off. The work and the dipole are unchecked. About a fifth of the library was added after this comparison: most of its magnets, ordered alloys and semimetals, every crystal of over 24 atoms, and those with Pr, Nd or a noble gas.", "properties": {"valence offset": {"bar": "missed, with a mean error in a change of 0.92 eV, against a bar of 0.35 and 1.76 for predicting no change", "least_change_taken_as_resolved": "0.95 eV"}, "conduction offset": {"bar": "missed, with a mean error in a change of 0.70 eV, against a bar of 0.35 and 1.42 for predicting no change", "least_change_taken_as_resolved": "0.95 eV"}}}, "known_limit": "Our DFT code often warns that a k-mesh, which is shifted off Γ, lacks the crystal's symmetry. For 107 bulk crystals with that warning, the HSE06 gaps were within 0.1 eV of VASP's. Its effect on the slabs is untested.", "warnings": ["This is the B form of Ta₂O₅, which is made under pressure, and not the form of usual films.", "Nothing tests how far the two crystals would react in time, or whether this interface could be grown. Other faces, endings or oxygen contents can give very different values."], "substrate": {"formula": "Ta2O5", "space_group": "C2/c", "lattice_lengths_A": [12.798, 4.838, 5.511], "face": "(100)", "cells_in_the_ending": 1, "outer_planes_before_relaxing": "O₂, Ta₂ at 0.8 Å, O₂ at 1.2 Å, O₂ at 2.5 Å", "on_the_relaxed_bare_face": "each element's outermost atom lies at a depth of 0.0 Å for O and 0.8 Å for Ta", "hse06_gap_eV": 4.69, "r2scan_rvv10_gap_without_spin_orbit_coupling_eV": 3.68, "spin_orbit_coupling_included": true, "bare_ionisation_energy_eV": 8.86, "bare_electron_affinity_eV": 4.18}, "film": {"formula": "Y3GaO6", "space_group": "Cmc2_1", "lattice_lengths_A": [8.82, 11.061, 5.396], "face": "(110)", "cells_in_the_ending": 1, "outer_planes_before_relaxing": "O, YO at 0.4 Å, GaO at 1.1 Å, YO at 1.9 Å", "on_the_relaxed_bare_face": "each element's outermost atom lies at a depth of 0.0 Å for O, 0.3 Å for Y and 0.7 Å for Ga", "note": "The lattice lengths are the unstrained crystal's, and the bare levels the strained film's.", "hse06_gap_eV": 5.43, "r2scan_rvv10_gap_without_spin_orbit_coupling_eV": 4.34, "spin_orbit_coupling_included": true, "bare_ionisation_energy_eV": 6.37, "bare_electron_affinity_eV": 0.93}, "fit": "2 cells of Y₃GaO₆(110) on 3 of Ta₂O₅(100), with [001] along [001], in 80.0 Å² and 246 atoms; the film is strained by +2.6% and +2.1% in the plane and −1.9% along its normal", "values": {"valence_offset_eV": 1.09, "conduction_offset_eV": 1.84, "work_of_separation_J_per_m2": 1.15, "shortest_distance_across_A": 2.0, "interface_dipole_eV": -1.4, "alignment": "staggered (type II), with the lower conduction edge in Ta₂O₅ and the higher valence edge in Y₃GaO₆"}, "standard_errors": {}, "definitions": {"valence_offset_eV": "The film's valence edge less the substrate's.", "conduction_offset_eV": "The film's conduction edge less the substrate's.", "work_of_separation_J_per_m2": "The energy to part the interface into two relaxed slabs, with the film still strained.", "shortest_distance_across_A": "The shortest distance between an atom of the substrate and one of the film.", "interface_dipole_eV": "How far joining raises the film's levels against the substrate's, from where a common vacuum level puts them."}, "search": ["the learned potential PET-MAD, with D3's dispersion, relaxed 32 placings, and has a work of separation of 1.19 J/m² for this one", "Ta₂O₅ ends, before relaxing and in one cell of its face, in O₂, Ta₂ at 0.8 Å, O₂ at 1.2 Å, O₂ at 2.5 Å", "Y₃GaO₆ ends, before relaxing and in one cell of its face, in O, YO at 0.4 Å, GaO at 1.1 Å, YO at 1.9 Å"], "other_endings": [], "bonding": "shortest distance across 2.00 Å (O–Ta, the film's atom first); contacts within 1.17 times their covalent radii and 0.7 Å of both atoms' shortest: O–Ta 2.5 per nm² at 2.00–2.02 Å, Y–O 5.0 per nm² at 2.32–2.59 Å", "structure": {"cell_A": [[0.0, 5.511, 0.0], [-14.513, 0.0, 0.0], [0.0, 0.0, 51.84]], "symbols": "O O Ta Ta O O O O O O Ta Ta O O O O Ta Ta O O O O O O Ta Ta O O O O Ta Ta O O O O O O Ta Ta O O O O Ta Ta O O O O O O Ta Ta O O O O Ta Ta O O O O O O Ta Ta O O O O Ta Ta O O O O O O Ta Ta O O O O Ta Ta O O O O O O Ta Ta O O O O Ta Ta O O O O O O Ta Ta O O O O Ta Ta O O O O O O Ta Ta O O O Y O Ga O Y O O Y O O Y O O Y O Ga O Y O O Y O Ga O Y O O Y O O Y O O Y O Ga O Y O O Y O Ga O Y O O Y O O Y O O Y O Ga O Y O O Y O Ga O Y O O Y O O Y O O Y O Ga O Y O O Y O Ga O Y O O Y O O Y O O Y O Ga O Y O O Y O Ga O Y O O Y O O Y O O Y O Ga O Y O", "substrate_atoms": 126, "positions_from_the_learned_potential_A": [[-9.54, 5.14, 6.63], [-4.99, 2.39, 6.63], [-8.6, 3.65, 7.44], [-5.92, 0.89, 7.44], [-7.41, 2.12, 7.44], [-7.12, 4.88, 7.44], [-5.33, 0.99, 9.23], [-9.18, 3.74, 9.23], [-6.98, 2.86, 10.57], [-7.54, 0.11, 10.57], [-6.03, 1.34, 10.97], [-8.48, 4.09, 10.97], [-5.19, 5.05, 11.78], [-9.33, 2.29, 11.78], [-6.91, 1.22, 12.88], [-7.6, 3.98, 12.88], [-6.07, 4.94, 13.7], [-8.44, 2.19, 13.7], [-5.11, 3.41, 14.09], [-9.4, 0.66, 14.09], [-7.72, 2.55, 15.43], [-6.8, 5.3, 15.43], [-9.4, 4.44, 16.78], [-5.11, 1.68, 16.78], [-8.44, 2.91, 17.16], [-6.07, 0.15, 17.16], [-7.6, 1.12, 17.98], [-6.91, 3.88, 17.98], [-9.34, 2.79, 19.08], [-5.19, 0.02, 19.12], [-8.45, 1.0, 19.88], [-5.99, 3.78, 20.03], [-7.53, 5.0, 20.29], [-7.0, 2.25, 20.29], [-5.51, 4.07, 21.84], [-9.1, 1.39, 21.69], [-7.14, 0.29, 23.56], [-7.47, 2.99, 23.72], [-6.06, 4.25, 23.77], [-8.69, 1.49, 23.49], [-4.91, 2.53, 24.27], [-9.72, 0.05, 24.24], [-4.7, 5.14, 6.63], [-0.15, 2.39, 6.63], [-3.76, 3.65, 7.44], [-1.08, 0.89, 7.44], [-2.57, 2.12, 7.44], [-2.28, 4.88, 7.44], [-0.5, 0.99, 9.23], [-4.35, 3.74, 9.23], [-2.14, 2.86, 10.57], [-2.7, 0.11, 10.57], [-1.19, 1.34, 10.97], [-3.64, 4.09, 10.97], [-0.35, 5.05, 11.78], [-4.49, 2.29, 11.78], [-2.07, 1.22, 12.88], [-2.77, 3.98, 12.88], [-1.23, 4.94, 13.7], [-3.61, 2.19, 13.7], [-0.27, 3.41, 14.09], [-4.56, 0.66, 14.09], [-2.88, 2.55, 15.43], [-1.96, 5.3, 15.43], [-4.56, 4.44, 16.78], [-0.27, 1.68, 16.78], [-3.61, 2.91, 17.16], [-1.23, 0.15, 17.16], [-2.77, 1.12, 17.98], [-2.07, 3.88, 17.98], [-4.5, 2.81, 19.12], [-0.35, 0.02, 19.09], [-3.62, 1.0, 19.84], [-1.17, 3.76, 20.0], [-2.7, 4.98, 20.31], [-2.15, 2.22, 20.31], [-0.59, 4.02, 21.76], [-4.39, 1.4, 21.57], [-2.1, 0.34, 23.2], [-2.52, 2.98, 23.69], [-1.03, 4.35, 23.69], [-3.68, 1.43, 23.28], [-14.43, 2.76, 24.29], [-4.39, 5.38, 24.16], [-14.38, 5.14, 6.63], [-9.82, 2.39, 6.63], [-13.44, 3.65, 7.44], [-10.76, 0.89, 7.44], [-12.24, 2.12, 7.44], [-11.96, 4.88, 7.44], [-10.17, 0.99, 9.23], [-14.02, 3.74, 9.23], [-11.81, 2.86, 10.57], [-12.37, 0.11, 10.57], [-10.87, 1.34, 10.97], [-13.32, 4.09, 10.97], [-10.02, 5.05, 11.78], [-14.17, 2.29, 11.78], [-11.75, 1.22, 12.88], [-12.44, 3.98, 12.88], [-10.91, 4.94, 13.7], [-13.28, 2.19, 13.7], [-9.95, 3.41, 14.09], [-14.24, 0.66, 14.09], [-12.55, 2.55, 15.43], [-11.63, 5.3, 15.43], [-14.24, 4.44, 16.78], [-9.95, 1.68, 16.78], [-13.28, 2.91, 17.16], [-10.91, 0.15, 17.16], [-12.44, 1.12, 17.98], [-11.75, 3.88, 17.98], [-14.15, 2.81, 19.09], [-10.02, 0.07, 19.08], [-13.32, 0.98, 19.83], [-10.89, 3.73, 19.82], [-12.38, 4.97, 20.3], [-11.8, 2.21, 20.3], [-10.01, 4.2, 21.48], [-14.18, 1.41, 21.48], [-11.83, 0.55, 22.95], [-12.32, 3.26, 22.93], [-10.87, 4.42, 23.1], [-13.41, 1.63, 23.15], [-10.04, 2.83, 24.09], [-14.12, 0.07, 24.0], [-2.89, 1.54, 45.21], [-4.95, 0.84, 44.94], [-6.95, 1.64, 44.94], [-8.56, 0.86, 44.49], [-8.46, 4.57, 44.16], [-3.0, 3.35, 43.59], [-4.98, 4.65, 43.7], [-4.77, 1.96, 43.16], [-6.77, 3.16, 43.09], [-8.73, 1.87, 42.84], [-2.88, 4.58, 41.73], [-4.94, 0.37, 41.57], [-6.86, 4.63, 41.35], [-6.59, 1.86, 41.12], [-8.47, 0.63, 40.98], [-3.29, 1.7, 40.37], [-3.12, 3.53, 40.22], [-4.63, 4.49, 39.64], [-6.62, 3.34, 39.52], [-9.05, 4.29, 39.14], [-8.28, 1.55, 38.69], [-3.45, 0.58, 38.32], [-5.44, 1.71, 38.21], [-6.95, 0.76, 37.61], [-6.74, 4.44, 37.46], [-8.82, 3.35, 36.9], [-3.48, 4.6, 36.71], [-3.16, 1.86, 36.53], [-5.12, 3.1, 36.25], [-7.21, 1.78, 36.06], [-8.51, 4.54, 35.01], [-3.33, 0.35, 34.83], [-5.29, 4.62, 34.54], [-4.97, 1.85, 34.37], [-6.88, 0.6, 34.17], [-8.93, 1.69, 33.61], [-8.76, 3.53, 33.45], [-3.02, 4.49, 32.87], [-5.0, 3.34, 32.75], [-7.43, 4.29, 32.38], [-6.66, 1.55, 31.92], [-9.09, 0.58, 31.56], [-3.83, 1.71, 31.44], [-5.31, 0.77, 30.85], [-5.12, 4.44, 30.72], [-7.2, 3.36, 30.17], [-9.07, 4.59, 30.0], [-8.82, 1.87, 29.79], [-3.53, 3.17, 29.36], [-5.53, 1.79, 29.31], [-6.79, 4.57, 28.35], [-8.98, 0.36, 28.07], [-3.63, 4.74, 27.7], [-3.48, 1.97, 27.26], [-5.41, 0.62, 27.41], [-7.31, 1.7, 26.95], [-7.21, 3.51, 26.84], [-8.75, 4.35, 26.49], [-3.55, 3.62, 25.81], [-5.89, 4.32, 25.79], [-10.15, 1.54, 45.21], [-12.21, 0.84, 44.94], [-14.2, 1.64, 44.94], [-1.31, 0.86, 44.49], [-1.2, 4.57, 44.16], [-10.26, 3.35, 43.59], [-12.24, 4.65, 43.7], [-12.03, 1.96, 43.16], [-14.03, 3.16, 43.09], [-1.48, 1.87, 42.84], [-10.14, 4.58, 41.73], [-12.2, 0.37, 41.57], [-14.12, 4.63, 41.35], [-13.85, 1.86, 41.12], [-1.22, 0.63, 40.98], [-10.55, 1.7, 40.37], [-10.38, 3.53, 40.22], [-11.89, 4.49, 39.64], [-13.87, 3.34, 39.52], [-1.79, 4.29, 39.14], [-1.02, 1.55, 38.69], [-10.7, 0.58, 38.32], [-12.7, 1.71, 38.21], [-14.21, 0.76, 37.61], [-14.0, 4.44, 37.46], [-1.57, 3.35, 36.9], [-10.73, 4.6, 36.71], [-10.42, 1.86, 36.53], [-12.38, 3.1, 36.25], [-14.47, 1.78, 36.06], [-1.25, 4.54, 35.01], [-10.58, 0.35, 34.83], [-12.55, 4.62, 34.54], [-12.23, 1.85, 34.37], [-14.14, 0.6, 34.17], [-1.67, 1.69, 33.61], [-1.5, 3.53, 33.45], [-10.27, 4.49, 32.87], [-12.26, 3.34, 32.75], [-0.18, 4.29, 32.38], [-13.92, 1.55, 31.92], [-1.83, 0.58, 31.56], [-11.08, 1.71, 31.44], [-12.6, 0.76, 30.87], [-12.46, 4.43, 30.7], [-14.51, 3.36, 29.99], [-1.88, 4.64, 29.91], [-1.64, 1.88, 29.67], [-10.76, 3.09, 29.54], [-12.87, 1.78, 29.36], [-14.36, 4.54, 28.07], [-1.68, 0.46, 27.92], [-10.97, 4.68, 28.06], [-10.71, 1.81, 27.54], [-12.68, 0.49, 27.5], [-14.51, 1.76, 26.98], [-14.31, 3.48, 26.4], [-1.41, 4.4, 25.71], [-10.66, 3.46, 26.23], [-12.67, 4.24, 25.95]], "relaxed_positions_A": [[-9.54, 5.14, 6.63], [-4.99, 2.39, 6.63], [-8.6, 3.65, 7.44], [-5.92, 0.89, 7.44], [-7.41, 2.12, 7.44], [-7.12, 4.88, 7.44], [-5.33, 0.99, 9.23], [-9.18, 3.74, 9.23], [-6.98, 2.86, 10.57], [-7.54, 0.11, 10.57], [-6.03, 1.34, 10.97], [-8.48, 4.09, 10.97], [-5.19, 5.05, 11.78], [-9.33, 2.29, 11.78], [-6.91, 1.22, 12.88], [-7.6, 3.98, 12.88], [-6.07, 4.94, 13.7], [-8.44, 2.19, 13.7], [-5.11, 3.41, 14.09], [-9.4, 0.66, 14.09], [-7.72, 2.55, 15.43], [-6.8, 5.3, 15.43], [-9.4, 4.44, 16.78], [-5.11, 1.68, 16.78], [-8.44, 2.91, 17.16], [-6.07, 0.15, 17.16], [-7.6, 1.12, 17.98], [-6.91, 3.88, 17.98], [-9.34, 2.8, 19.08], [-5.19, 0.03, 19.11], [-8.45, 1.02, 19.89], [-5.98, 3.79, 20.04], [-7.53, 5.01, 20.29], [-7.0, 2.26, 20.29], [-5.5, 4.07, 21.83], [-9.12, 1.39, 21.7], [-7.15, 0.28, 23.54], [-7.48, 2.99, 23.72], [-6.06, 4.25, 23.79], [-8.69, 1.49, 23.5], [-4.91, 2.54, 24.26], [-9.72, 0.05, 24.25], [-4.7, 5.14, 6.63], [-0.15, 2.39, 6.63], [-3.76, 3.65, 7.44], [-1.08, 0.89, 7.44], [-2.57, 2.12, 7.44], [-2.28, 4.88, 7.44], [-0.5, 0.99, 9.23], [-4.35, 3.74, 9.23], [-2.14, 2.86, 10.57], [-2.7, 0.11, 10.57], [-1.19, 1.34, 10.97], [-3.64, 4.09, 10.97], [-0.35, 5.05, 11.78], [-4.49, 2.29, 11.78], [-2.07, 1.22, 12.88], [-2.77, 3.98, 12.88], [-1.23, 4.94, 13.7], [-3.61, 2.19, 13.7], [-0.27, 3.41, 14.09], [-4.56, 0.66, 14.09], [-2.88, 2.55, 15.43], [-1.96, 5.3, 15.43], [-4.56, 4.44, 16.78], [-0.27, 1.68, 16.78], [-3.61, 2.91, 17.16], [-1.23, 0.15, 17.16], [-2.77, 1.12, 17.98], [-2.07, 3.88, 17.98], [-4.49, 2.82, 19.11], [-0.35, 0.03, 19.08], [-3.62, 1.01, 19.85], [-1.17, 3.77, 20.02], [-2.7, 4.99, 20.3], [-2.15, 2.24, 20.31], [-0.59, 4.03, 21.76], [-4.41, 1.4, 21.56], [-2.1, 0.34, 23.2], [-2.53, 2.98, 23.68], [-1.04, 4.35, 23.72], [-3.68, 1.43, 23.28], [-14.43, 2.76, 24.27], [-4.4, 5.39, 24.16], [-14.38, 5.14, 6.63], [-9.82, 2.39, 6.63], [-13.44, 3.65, 7.44], [-10.76, 0.89, 7.44], [-12.24, 2.12, 7.44], [-11.96, 4.88, 7.44], [-10.17, 0.99, 9.23], [-14.02, 3.74, 9.23], [-11.81, 2.86, 10.57], [-12.37, 0.11, 10.57], [-10.87, 1.34, 10.97], [-13.32, 4.09, 10.97], [-10.02, 5.05, 11.78], [-14.17, 2.29, 11.78], [-11.75, 1.22, 12.88], [-12.44, 3.98, 12.88], [-10.91, 4.94, 13.7], [-13.28, 2.19, 13.7], [-9.95, 3.41, 14.09], [-14.24, 0.66, 14.09], [-12.55, 2.55, 15.43], [-11.63, 5.3, 15.43], [-14.24, 4.44, 16.78], [-9.95, 1.68, 16.78], [-13.28, 2.91, 17.16], [-10.91, 0.15, 17.16], [-12.44, 1.12, 17.98], [-11.75, 3.88, 17.98], [-14.15, 2.82, 19.08], [-10.02, 0.07, 19.07], [-13.32, 1.0, 19.83], [-10.88, 3.75, 19.83], [-12.38, 4.98, 20.29], [-11.8, 2.23, 20.29], [-10.02, 4.19, 21.5], [-14.2, 1.4, 21.47], [-11.84, 0.54, 22.97], [-12.32, 3.24, 22.91], [-10.89, 4.41, 23.13], [-13.43, 1.62, 23.15], [-10.05, 2.82, 24.1], [-14.12, 0.06, 24.01], [-2.89, 1.56, 45.22], [-4.95, 0.86, 44.94], [-6.95, 1.66, 44.95], [-8.57, 0.88, 44.5], [-8.46, 4.59, 44.17], [-3.0, 3.37, 43.6], [-4.99, 4.67, 43.71], [-4.78, 1.99, 43.16], [-6.77, 3.18, 43.1], [-8.74, 1.89, 42.85], [-2.88, 4.6, 41.74], [-4.95, 0.39, 41.58], [-6.87, 4.66, 41.36], [-6.59, 1.89, 41.13], [-8.48, 0.65, 40.99], [-3.3, 1.72, 40.38], [-3.12, 3.55, 40.23], [-4.63, 4.52, 39.64], [-6.62, 3.37, 39.52], [-9.05, 4.32, 39.15], [-8.28, 1.57, 38.7], [-3.45, 0.61, 38.33], [-5.44, 1.73, 38.21], [-6.95, 0.79, 37.62], [-6.75, 4.46, 37.47], [-8.83, 3.37, 36.91], [-3.48, 4.62, 36.72], [-3.16, 1.89, 36.54], [-5.12, 3.13, 36.26], [-7.22, 1.8, 36.07], [-8.51, 4.56, 35.02], [-3.33, 0.37, 34.84], [-5.29, 4.64, 34.55], [-4.98, 1.87, 34.37], [-6.88, 0.63, 34.18], [-8.93, 1.72, 33.62], [-8.76, 3.55, 33.46], [-3.02, 4.52, 32.88], [-5.0, 3.37, 32.76], [-7.43, 4.32, 32.38], [-6.66, 1.57, 31.93], [-9.09, 0.61, 31.56], [-3.83, 1.73, 31.45], [-5.32, 0.79, 30.87], [-5.12, 4.46, 30.72], [-7.21, 3.37, 30.2], [-9.07, 4.61, 30.0], [-8.82, 1.9, 29.79], [-3.53, 3.19, 29.39], [-5.53, 1.81, 29.32], [-6.78, 4.57, 28.36], [-8.97, 0.38, 28.09], [-3.63, 4.75, 27.7], [-3.48, 1.97, 27.27], [-5.41, 0.63, 27.45], [-7.31, 1.7, 26.93], [-7.22, 3.5, 26.86], [-8.75, 4.36, 26.5], [-3.56, 3.6, 25.84], [-5.9, 4.32, 25.78], [-10.15, 1.56, 45.22], [-12.21, 0.86, 44.94], [-14.21, 1.66, 44.95], [-1.31, 0.88, 44.5], [-1.2, 4.59, 44.17], [-10.26, 3.37, 43.6], [-12.24, 4.67, 43.71], [-12.03, 1.99, 43.16], [-14.03, 3.18, 43.1], [-1.48, 1.89, 42.85], [-10.14, 4.6, 41.74], [-12.2, 0.39, 41.58], [-14.12, 4.66, 41.36], [-13.85, 1.89, 41.13], [-1.22, 0.65, 40.99], [-10.55, 1.72, 40.38], [-10.38, 3.55, 40.23], [-11.89, 4.52, 39.64], [-13.88, 3.37, 39.52], [-1.79, 4.32, 39.15], [-1.02, 1.57, 38.7], [-10.71, 0.61, 38.33], [-12.7, 1.73, 38.21], [-14.21, 0.79, 37.62], [-14.0, 4.46, 37.47], [-1.57, 3.37, 36.91], [-10.74, 4.62, 36.72], [-10.42, 1.89, 36.54], [-12.38, 3.13, 36.26], [-14.47, 1.8, 36.07], [-1.26, 4.56, 35.02], [-10.58, 0.37, 34.84], [-12.55, 4.64, 34.55], [-12.23, 1.87, 34.37], [-14.14, 0.63, 34.18], [-1.67, 1.72, 33.62], [-1.51, 3.55, 33.46], [-10.27, 4.52, 32.88], [-12.26, 3.37, 32.76], [-0.18, 4.32, 32.38], [-13.92, 1.57, 31.93], [-1.83, 0.61, 31.56], [-11.09, 1.73, 31.45], [-12.6, 0.78, 30.89], [-12.46, 4.45, 30.69], [-14.51, 3.38, 30.04], [-1.88, 4.66, 29.91], [-1.64, 1.91, 29.68], [-10.76, 3.11, 29.56], [-12.87, 1.8, 29.36], [-14.36, 4.55, 28.08], [-1.69, 0.47, 27.95], [-10.97, 4.69, 28.06], [-10.71, 1.82, 27.56], [-12.67, 0.5, 27.54], [-14.51, 1.76, 26.97], [-14.29, 3.5, 26.45], [-1.41, 4.39, 25.71], [-10.65, 3.47, 26.25], [-12.66, 4.24, 25.94]], "largest_force_eV_per_A": 0.053}, "run_times": ["structure search with the learned potential PET-MAD and D3 (246 atoms): 761 s on 16 vCPUs (AMD EPYC).", "r²SCAN+rVV10 potentials and edges of a bulk crystal in our DFT code, 2 runs (14 to 20 atoms): 9 s each on 16 vCPUs (AMD EPYC, Intel Xeon).", "HSE06 band edges of a bulk crystal in our DFT code (14 atoms): 10 s on 16 vCPUs (AMD EPYC).", "HSE06 band edges of a bulk crystal in our DFT code (20 atoms): 7 s on 60 vCPUs (AMD EPYC).", "r²SCAN+rVV10 relaxation of a slab in our DFT code, 3 runs (120 to 246 atoms): 110 to 1,225 s each on 16 vCPUs (AMD EPYC, Intel Xeon).", "r²SCAN+rVV10 single point of a slab in our DFT code, 3 runs (120 to 246 atoms): 79 to 383 s each on 16 vCPUs (AMD EPYC)."]}